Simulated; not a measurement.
{"material": "F-43m GaSb(110) on Pnma SnS(100)", "family": "junctions of semiconductors and insulators", "design": {"substrate": "SnS", "film": "GaSb", "fit": 1}, "method": "One abrupt interface between two stoichiometric slabs in vacuum, at 0 K, with the film strained to the substrate. Indices are on the axes of each space group's standard setting. Each crystal was relaxed beforehand in r²SCAN+rVV10 in VASP. The learned potential PET-MAD ranked its faces and endings, and with D3 chose the arrangement, and but for magnetic metals and some other magnets set the film's thinning and inner displacements and each slab's far face, which DFT holds as they are. r²SCAN+rVV10 in our DFT code (PAW, 480 eV, dipole correction) relaxed up to 6 Å on each side of the interface, and the same atoms of each slab alone, for up to three pairs of endings. The values are those of the pair with the highest work of separation less the cost of its two cuts, which is the potential's less what the bare slabs gain in DFT. Band edges are those of the unstrained bulk crystals in HSE06, plus any spin–orbit shift, lined up by the atoms' potentials in each slab's middle, and followed to the interface along any field there. The spin–orbit shifts of SnS and GaSb are from r²SCAN in VASP.", "check_against_measurements": {"summary": "The valence offsets were compared with published measurements on 103 pairs, whatever face was measured, and the conduction offsets on 40, many of them derived from measured gaps. They were 0.91 and 0.93 eV off (root mean square). Half of the valence offsets were within 0.38 eV, but 19 missed by over 1 eV, and the worst by 3.9 eV. Sorted afterwards, those with a face that is said to be made neutral by a partly filled plane, or with a warning of a field, did no better than predicting no change, and those with a gap of over 6 eV were about 1.2 eV off. The work and the dipole are unchecked. About a fifth of the library was added after this comparison: most of its magnets, ordered alloys and semimetals, every crystal of over 24 atoms, and those with Pr, Nd or a noble gas.", "properties": {"valence offset": {"bar": "missed, with a mean error in a change of 0.92 eV, against a bar of 0.35 and 1.76 for predicting no change", "least_change_taken_as_resolved": "0.95 eV"}, "conduction offset": {"bar": "missed, with a mean error in a change of 0.70 eV, against a bar of 0.35 and 1.42 for predicting no change", "least_change_taken_as_resolved": "0.95 eV"}}}, "known_limit": "Our DFT code often warns that a k-mesh, which is shifted off Γ, lacks the crystal's symmetry. For 107 bulk crystals with that warning, the HSE06 gaps were within 0.1 eV of VASP's. Its effect on the slabs is untested.", "warnings": ["Nothing tests how far the two crystals would react in time, or whether this interface could be grown. Other faces, endings or oxygen contents can give very different values."], "caution": "Some of these results are doubtful; see the notes after them.", "substrate": {"formula": "SnS", "space_group": "Pnma", "lattice_lengths_A": [11.164, 3.962, 4.426], "face": "(100)", "cells_in_the_ending": 1, "outer_planes_before_relaxing": "Sn, S at 0.3 Å, S at 2.6 Å, Sn at 2.9 Å", "on_the_relaxed_bare_face": "each element's outermost atom lies at a depth of 0.0 Å for Sn and 0.4 Å for S", "hse06_gap_eV": 1.13, "r2scan_rvv10_gap_without_spin_orbit_coupling_eV": 1.05, "spin_orbit_coupling_included": true, "bare_ionisation_energy_eV": 4.7, "bare_electron_affinity_eV": 3.57}, "film": {"formula": "GaSb", "space_group": "F-43m", "lattice_lengths_A": [6.11, 6.11, 6.11], "face": "(110)", "cells_in_the_ending": 1, "outer_planes_before_relaxing": "GaSb, GaSb at 2.2 Å", "on_the_relaxed_bare_face": "each element's outermost atom lies at a depth of 0.0 Å for Sb and 0.8 Å for Ga", "note": "The lattice lengths are the unstrained crystal's, and the bare levels the strained film's.", "hse06_gap_eV": 0.61, "r2scan_rvv10_gap_without_spin_orbit_coupling_eV": 0.49, "spin_orbit_coupling_included": true, "bare_ionisation_energy_eV": 4.57, "bare_electron_affinity_eV": 3.95}, "fit": "2 cells of GaSb(110) on 3 of SnS(100), with [1-10] along [001], in 52.6 Å² and 92 atoms; the film is strained by +2.5% and −2.7% in the plane and +0.7% along its normal", "values": {"valence_offset_eV": 0.42, "conduction_offset_eV": -0.1, "work_of_separation_J_per_m2": 0.32, "shortest_distance_across_A": 3.23, "interface_dipole_eV": 0.29, "alignment": "between types I and II, as the two conduction edges are nearly level"}, "standard_errors": {}, "definitions": {"valence_offset_eV": "The film's valence edge less the substrate's.", "conduction_offset_eV": "The film's conduction edge less the substrate's.", "work_of_separation_J_per_m2": "The energy to part the interface into two relaxed slabs, with the film still strained.", "shortest_distance_across_A": "The shortest distance between an atom of the substrate and one of the film.", "interface_dipole_eV": "How far joining raises the film's levels against the substrate's, from where a common vacuum level puts them."}, "search": ["the learned potential PET-MAD, with D3's dispersion, relaxed 32 placings, and has a work of separation of 0.29 J/m² for this one", "SnS ends, before relaxing and in one cell of its face, in Sn, S at 0.3 Å, S at 2.6 Å, Sn at 2.9 Å", "GaSb ends, before relaxing and in one cell of its face, in GaSb, GaSb at 2.2 Å"], "other_endings": [], "bonding": "shortest distance across 3.23 Å (Ga–Sn, the film's atom first); contacts within 1.17 times their covalent radii and 0.7 Å of both atoms' shortest: none", "structure": {"cell_A": [[0.0, 4.426, 0.0], [-11.887, 0.0, 0.0], [0.0, 0.0, 60.48]], "symbols": "Sn S S Sn Sn S S Sn Sn S S Sn Sn S S Sn Sn S S Sn Sn S S Sn Sn S S Sn Sn S S Sn Sn S S Sn Sn S S Sn Sn S S Sn Sn S S Sn Ga Sb Ga Sb Ga Sb Ga Sb Ga Sb Ga Sb Ga Sb Ga Sb Ga Sb Ga Sb Ga Sb Ga Sb Ga Sb Ga Sb Ga Sb Ga Sb Ga Sb Ga Sb Ga Sb Ga Sb Ga Sb Ga Sb", "substrate_atoms": 48, "positions_from_the_learned_potential_A": [[-4.96, 3.97, 7.84], [-6.94, 2.23, 8.21], [-4.96, 0.01, 10.41], [-6.94, 1.74, 10.76], [-4.95, 2.77, 13.45], [-6.93, 0.07, 13.8], [-4.95, 2.28, 16.04], [-6.93, 0.56, 16.39], [-4.95, 3.87, 19.04], [-6.93, 2.14, 19.38], [-4.95, 4.36, 21.63], [-6.93, 1.66, 21.97], [-4.95, 2.69, 24.62], [-6.94, 4.4, 25.11], [-4.99, 2.19, 27.15], [-6.93, 0.51, 27.64], [-1.0, 3.97, 7.84], [-2.98, 2.23, 8.21], [-1.0, 0.01, 10.41], [-2.98, 1.74, 10.76], [-0.99, 2.77, 13.45], [-2.97, 0.07, 13.8], [-0.99, 2.28, 16.04], [-2.97, 0.56, 16.39], [-0.99, 3.87, 19.04], [-2.97, 2.14, 19.38], [-0.99, 4.36, 21.63], [-2.97, 1.66, 21.97], [-0.99, 2.7, 24.68], [-2.99, 4.41, 25.04], [-0.99, 2.22, 27.23], [-2.97, 0.5, 27.64], [-8.92, 3.97, 7.84], [-10.9, 2.23, 8.21], [-8.92, 0.01, 10.41], [-10.91, 1.74, 10.76], [-8.91, 2.77, 13.45], [-10.9, 0.07, 13.8], [-8.91, 2.28, 16.04], [-10.9, 0.56, 16.39], [-8.91, 3.87, 19.04], [-10.9, 2.14, 19.38], [-8.91, 4.36, 21.63], [-10.9, 1.66, 21.97], [-8.9, 2.67, 24.7], [-10.86, 4.42, 24.99], [-8.85, 2.21, 27.28], [-10.89, 0.48, 27.61], [-0.24, 0.06, 51.88], [-10.88, 2.27, 52.64], [-9.64, 2.28, 50.28], [-8.15, 0.06, 50.15], [-0.68, 0.06, 48.0], [-11.09, 2.27, 48.03], [-9.61, 2.26, 45.84], [-8.14, 0.05, 45.84], [-0.69, 0.05, 43.66], [-11.11, 2.26, 43.66], [-9.61, 2.26, 41.49], [-8.14, 0.05, 41.48], [-0.69, 0.05, 39.31], [-11.11, 2.26, 39.31], [-9.61, 2.26, 37.13], [-8.14, 0.05, 37.13], [-0.63, 0.06, 35.0], [-11.03, 2.27, 34.92], [-9.58, 2.27, 32.65], [-8.07, 0.06, 32.59], [-0.45, 0.09, 31.19], [-11.1, 2.3, 30.46], [-6.19, 0.06, 51.88], [-4.94, 2.27, 52.64], [-3.69, 2.28, 50.28], [-2.21, 0.06, 50.15], [-6.62, 0.06, 48.0], [-5.14, 2.27, 48.03], [-3.67, 2.26, 45.84], [-2.2, 0.05, 45.84], [-6.64, 0.05, 43.66], [-5.17, 2.26, 43.66], [-3.67, 2.26, 41.49], [-2.2, 0.05, 41.48], [-6.64, 0.05, 39.31], [-5.17, 2.26, 39.31], [-3.67, 2.26, 37.13], [-2.2, 0.05, 37.13], [-6.71, 0.06, 34.9], [-5.24, 2.27, 35.01], [-3.79, 2.27, 32.84], [-2.32, 0.06, 32.97], [-6.21, 0.1, 30.61], [-4.75, 2.31, 30.4]], "relaxed_positions_A": [[-4.96, 3.97, 7.84], [-6.94, 2.23, 8.21], [-4.96, 0.01, 10.41], [-6.94, 1.74, 10.76], [-4.95, 2.77, 13.45], [-6.93, 0.07, 13.8], [-4.95, 2.28, 16.04], [-6.93, 0.56, 16.39], [-4.95, 3.87, 19.04], [-6.93, 2.14, 19.38], [-4.95, 4.36, 21.63], [-6.93, 1.66, 21.97], [-4.95, 2.71, 24.6], [-6.93, 4.41, 25.1], [-4.98, 2.2, 27.14], [-6.94, 0.53, 27.62], [-1.0, 3.97, 7.84], [-2.98, 2.23, 8.21], [-1.0, 0.01, 10.41], [-2.98, 1.74, 10.76], [-0.99, 2.77, 13.45], [-2.97, 0.07, 13.8], [-0.99, 2.28, 16.04], [-2.97, 0.56, 16.39], [-0.99, 3.87, 19.04], [-2.97, 2.14, 19.38], [-0.99, 4.36, 21.63], [-2.97, 1.66, 21.97], [-0.99, 2.72, 24.66], [-2.99, 4.42, 25.05], [-1.0, 2.23, 27.23], [-2.97, 0.51, 27.64], [-8.92, 3.97, 7.84], [-10.9, 2.23, 8.21], [-8.92, 0.01, 10.41], [-10.91, 1.74, 10.76], [-8.91, 2.77, 13.45], [-10.9, 0.07, 13.8], [-8.91, 2.28, 16.04], [-10.9, 0.56, 16.39], [-8.91, 3.87, 19.04], [-10.9, 2.14, 19.38], [-8.91, 4.36, 21.63], [-10.9, 1.66, 21.97], [-8.92, 2.69, 24.66], [-10.88, 4.43, 24.99], [-8.88, 2.23, 27.24], [-10.89, 0.5, 27.6], [-0.26, 0.07, 51.89], [-10.9, 2.29, 52.65], [-9.65, 2.29, 50.29], [-8.17, 0.08, 50.17], [-0.69, 0.07, 48.01], [-11.1, 2.29, 48.05], [-9.62, 2.28, 45.85], [-8.15, 0.07, 45.85], [-0.71, 0.07, 43.67], [-11.12, 2.28, 43.67], [-9.62, 2.28, 41.5], [-8.15, 0.07, 41.5], [-0.71, 0.07, 39.32], [-11.12, 2.28, 39.32], [-9.62, 2.28, 37.15], [-8.15, 0.07, 37.15], [-0.64, 0.07, 35.02], [-11.05, 2.28, 34.93], [-9.59, 2.28, 32.68], [-8.08, 0.07, 32.63], [-0.42, 0.09, 31.19], [-11.06, 2.3, 30.45], [-6.2, 0.07, 51.89], [-4.95, 2.29, 52.65], [-3.71, 2.29, 50.29], [-2.22, 0.08, 50.17], [-6.64, 0.07, 48.01], [-5.16, 2.29, 48.05], [-3.68, 2.28, 45.85], [-2.21, 0.07, 45.85], [-6.65, 0.07, 43.67], [-5.18, 2.28, 43.67], [-3.68, 2.28, 41.5], [-2.21, 0.07, 41.5], [-6.65, 0.07, 39.32], [-5.18, 2.28, 39.32], [-3.68, 2.28, 37.15], [-2.21, 0.07, 37.15], [-6.71, 0.07, 34.93], [-5.25, 2.28, 35.02], [-3.78, 2.29, 32.86], [-2.31, 0.07, 32.96], [-6.18, 0.1, 30.73], [-4.74, 2.32, 30.4]], "largest_force_eV_per_A": 0.03}, "notes_on_the_results": {"warnings": ["The comparison with measurements had no search of the whole zone, and took every spin–orbit shift from r²SCAN, so it doesn't test how the edges of SnS are found here."]}, "run_times": ["structure search with the learned potential PET-MAD and D3 (92 atoms): 164 s on 16 vCPUs (AMD EPYC).", "r²SCAN+rVV10 potentials and edges of a bulk crystal in our DFT code, 2 runs (2 to 8 atoms): 4 to 8 s each on 16 vCPUs (AMD EPYC, Intel Xeon).", "HSE06 band edges of a bulk crystal in our DFT code, 2 runs (2 to 8 atoms): 8 to 20 s each on 16 vCPUs (AMD EPYC, Intel Xeon).", "r²SCAN+rVV10 relaxation of a slab in our DFT code, 3 runs (44 to 92 atoms): 44 to 214 s each on 16 vCPUs (AMD EPYC).", "r²SCAN+rVV10 single point of a slab in our DFT code, 3 runs (44 to 92 atoms): 32 to 116 s each on 16 vCPUs (AMD EPYC).", "HSE06 band edges of SnS, at listed points and over the zone, in our DFT code (8 atoms): 13 s on 16 vCPUs (AMD EPYC).", "HSE06 band edges of GaSb, at listed points and over the zone, in our DFT code (2 atoms): 11 s on 16 vCPUs (AMD EPYC)."]}